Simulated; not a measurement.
{"series": "Ordered monolayers: R–NH₂ → RNH₂*; bare α-Al₂O₃(1-102); 2.74 molecules per nm²", "what_changes": "the tail", "about": "These values are gathered from the members' own records, and the series may have further members that aren't given here. A pair of members is compared in the methods that have both. The methods disagree on it if two put it in opposite orders, each by more than any stated margin, and it's otherwise too close to tell if one is within that margin. Signs are counted likewise. A percentage is null where the mean size is within the margin. Agreement between methods doesn't show that they're right.", "quantities": [{"quantity": "the energy of the equation, per molecule, in eV", "members": [{"member": "R = butyl", "rev-vdW-DF2": -2.05, "r²SCAN+rVV10": -2.18, "optB88-vdW": -2.23, "BEEF-vdW": -1.6}, {"member": "R = phenyl", "rev-vdW-DF2": -1.88, "r²SCAN+rVV10": -2.03, "optB88-vdW": -2.07, "BEEF-vdW": -1.51}, {"member": "R = octyl", "rev-vdW-DF2": -2.28, "r²SCAN+rVV10": -2.4, "optB88-vdW": -2.59, "BEEF-vdW": -1.87}, {"member": "R = 1H,1H,2H,2H-perfluorodecyl", "rev-vdW-DF2": -2.42, "r²SCAN+rVV10": -2.7, "optB88-vdW": -2.97, "BEEF-vdW": -2.27}, {"member": "R = dodecyl", "rev-vdW-DF2": -2.66, "r²SCAN+rVV10": -2.8, "optB88-vdW": -3.12, "BEEF-vdW": -2.12}, {"member": "R = octadecyl", "rev-vdW-DF2": -3.11, "r²SCAN+rVV10": -3.26, "optB88-vdW": -3.77, "BEEF-vdW": -2.47}], "agreement": {"margin": 0.1, "r²SCAN+rVV10 against rev-vdW-DF2": {"on_each_member's_sign": {"agree": 6, "disagree": 0}, "on_each_pair's_order": {"agree": 14, "disagree": 0, "too_close_to_tell": 1}, "mean_difference": -0.162, "mean_absolute_difference_as_percent_of_the_mean_size": 6.7, "mean_absolute_difference_in_changes_between_members_as_percent_of_their_mean_size": 10.7}, "optB88-vdW against rev-vdW-DF2": {"on_each_member's_sign": {"agree": 6, "disagree": 0}, "on_each_pair's_order": {"agree": 15, "disagree": 0}, "mean_difference": -0.392, "mean_absolute_difference_as_percent_of_the_mean_size": 16.3, "mean_absolute_difference_in_changes_between_members_as_percent_of_their_mean_size": 44.7}, "BEEF-vdW against rev-vdW-DF2": {"on_each_member's_sign": {"agree": 6, "disagree": 0}, "on_each_pair's_order": {"agree": 13, "disagree": 1, "too_close_to_tell": 1}, "mean_difference": 0.427, "mean_absolute_difference_as_percent_of_the_mean_size": 17.8, "mean_absolute_difference_in_changes_between_members_as_percent_of_their_mean_size": 36.9}}}, {"quantity": "the change of work function, in eV"}]}